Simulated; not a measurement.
{"series": "Thermal ALD from Rh(EtCp)(chd) and HCOOH", "what_changes": "the film or its face", "about": "These values are gathered from the members' own records, and the series may have further members that aren't given here. A pair of members is compared in the methods that have both. The methods disagree on it if two put it in opposite orders, each by more than any stated margin, and it's otherwise too close to tell if one is within that margin. Signs are counted likewise. A percentage is null where the mean size is within the margin. Agreement between methods doesn't show that they're right.", "quantities": [{"quantity": "the lowest temperature at which the film grows, limited or not, in K", "methods_and_checks": ["Our own mean-field simulations of thermal ALD on one face of the film, every 25 °C from 50 to 650 °C, with rate constants from plane-wave DFT: rev-vdW-DF2's structures and vibrations, and each functional's single points. Doses are 10 Pa of the precursor for 2 s and 100 Pa of each co-reactant for 10 s. optB88-vdW is close kin to rev-vdW-DF2, and RPBE has no dispersion, which can give a molecule a false barrier to landing. The model has only the film's own surface and buries free carbon only where a quantity says so, so it can miss the decomposition that ends a real window. It assumes that by-products never return, so that an uphill cycle can run, that a dose of Si or B limits itself, and that just one layer of a compound film can react in a cycle, and mixes freely. It also assumes that H and a co-reactant's own species don't crowd the precursor's, though in DFT's layers they do. Many windows rest on that, so a note gives rev-vdW-DF2's value with shared crowding where it differs. Each cycle has its own list of steps, whose choice can change a carbon-bearing precursor's growth hundreds of times, and decide whether there is any. A full layer can jam, since a step's products need their whole size in it, which can give a false lack of growth. Growth can be very sensitive to those sizes: making one residue 7% smaller cut one cycle's a hundredfold, and giving fragments that differ only in H their own sizes, in place of one, moved some onsets by over 200 K, in several functionals alike. Growth counts as the film's where it's near its composition, the precursor doesn't go on depositing with its residues, and no one foreign solid stays favoured, with over one atom a nm² of its foreign elements on the face, through all the doses (in unlimited growth, the precursor's) of the last cycle, or of most of the last ones where they swing. One usually is after some dose, so a real film may be impure. Growth doesn't count as self-limited where a longer dose of the precursor, or of a co-reactant with Al or Zn, was found to raise the deposit steeply, to several layers. All four functionals put every checked deposition from a halide, a carbonyl or RuO4 too far uphill, by about half of its enthalpy's mean size, so a lack of growth, or etching, may be false even where they agree. This model missed our pass mark against published processes (70% of each outcome right, and temperatures within 50 K, better than guessing their median and 75% in order). So did an earlier version, whose cases guided its changes. It ran at its own doses, on flat faces, and is fitted to no case, but wasn't built blind to any. Growth counted, self-limited or not, at any temperature that the paper tried, unless one foreign solid stayed favoured. The figures are rev-vdW-DF2's. Its new cases are too few for a pass. Of 6 processes that grew the metal, it grew it in 3, but all of those are just old cases with one more dose. In 6 that grew an oxide or a nitride, it grew no metal, but nothing else either. For 7 precursors, its temperatures of decomposition were a mean 219 K from the published ones (42% of the absolute temperature; +162 K with its sign), or 120 K (23%; +40 K) if their carbon can become graphite, against 85 K for guessing their median. Many of the published ones are only upper bounds, and one is disputed. On the old cases, which are no test of the changes, it grew the metal in 19 of the 24 that did (RPBE in 4, and rev-vdW-DF2 in 2 if every adsorbate crowds every other), and wrongly in 3 of the 11 that didn't. It was off by 78 K (16%; +58 K) in 18 lowest reported temperatures of growth, against 47 K for guessing, and by 267 K (50%; +255 K) in 8 of decomposition, or 126 K (24%; +37 K) with graphite, against 86 K. Temperatures outside 50 to 650 °C count as those ends, and without graphite 9 of the 15 precursors didn't decompose below 650 °C. Most of the processes that grew the metal burn the ligands of Ru, Rh or Ir, and none confirms the model's growth from a chloride, or of a silicide or an aluminide. The model also missed our pass mark on published processes for Co, Cu, Ni, Pt, W and four nitrides, with no silicide or aluminide among them. They were listed beforehand, but the model was then changed after runs on closely related cycles, and a few weren't calculated. In rev-vdW-DF2 it grew the metal in 13 of 15 that did (7 if every adsorbate crowds every other, and 4 in RPBE), though two of those were only a Cu precursor's own decomposition. The count stayed at 13 until more of nitrogen's steps were added, which made it 14, but that came after these results had been seen, so the gain is no test. It grew the metal in just 2 of 12 more that had been set aside as poorer tests. It grew a conducting nitride in 2 of 10 that did, and only from 450 °C. Of 28 that gave an oxide, another nitride or nothing, it wrongly grew the conductor in 11 (4 with that crowding), and nothing in 14. With O₂ or O₃ as the only co-reactant, all 12 processes of Co, Cu, Ni and W really gave oxides, but it gave the metal in 7. It was off by a mean 122 K (23% of the absolute temperature; +89 K with its sign) in 11 lowest reported temperatures of growth, most of all on the nitrides, against 79 K for guessing their median. In 11 temperatures of decomposition, many only bounds and none on Cu or Ni, it was off by 264 K (51%; +264 K), or 135 K (26%; +84 K) with graphite, against 66 K. Those figures count as 650 °C the 2 that didn't grow below that, and the 7 that didn't decompose (1 with graphite)."], "members": [{"member": "Rh(100)", "note": "None up to 923 K in RPBE. With shared crowding, 898 K. The cycles already deposit from 598 K in rev-vdW-DF2 (solid C), 623 K in r²SCAN+rVV10 (solid C) and 623 K in optB88-vdW (solid C), and only the favouring of that solid keeps this from counting. How much of it would form wasn't calculated. At 400 °C rev-vdW-DF2 favours solid C after Rh(EtCp)(chd), by 0.68 eV an atom. The model keeps such atoms on top, for another dose to remove, so a real film may be less pure, or that solid. The precursor's carbon has no sink in the model's main runs, so any that stays shuts the face, and limits the growth by assumption. A lack of deposition by the precursor alone, or a window's upper end, is therefore no sign that it's stable. In the other limit, if its carbon can also become graphite with no barrier, which may be too easy, the precursor alone first goes on depositing at 275 °C in rev-vdW-DF2. Only bare C atoms and chains become graphite, so any other fragments can jam the face, and delay that by over 100 K. At 350 to 375 °C in optB88-vdW the cycles don't settle, but swing, and their mean is given. Such swings need the model's uniform layer, and may not be real.", "rev-vdW-DF2": 673.0, "r²SCAN+rVV10": 723.0, "optB88-vdW": 673.0}, {"member": "Rh(111)", "note": "None up to 923 K in RPBE. With shared crowding, 723 K. The cycles already deposit from 723 K in rev-vdW-DF2 (solid C), 773 K in r²SCAN+rVV10 (solid C) and 723 K in optB88-vdW (solid C), and only the favouring of that solid keeps this from counting. How much of it would form wasn't calculated. The precursor's carbon has no sink in the model's main runs, so any that stays shuts the face, and limits the growth by assumption. A lack of deposition by the precursor alone, or a window's upper end, is therefore no sign that it's stable. In the other limit, if its carbon can also become graphite with no barrier, which may be too easy, the precursor alone first goes on depositing at 325 °C in rev-vdW-DF2. Only bare C atoms and chains become graphite, so any other fragments can jam the face, and delay that by over 100 K.", "rev-vdW-DF2": 748.0, "r²SCAN+rVV10": 823.0, "optB88-vdW": 748.0}, {"member": "Rh(211)", "note": "Perhaps lower in RPBE. With shared crowding, 598 K. The cycles already deposit from 598 K in rev-vdW-DF2 (solid C), 623 K in r²SCAN+rVV10 (solid C) and 598 K in optB88-vdW (solid C), and only the favouring of that solid keeps this from counting. How much of it would form wasn't calculated. At 400 °C rev-vdW-DF2 favours solid C after Rh(EtCp)(chd), by 0.69 eV an atom. The model keeps such atoms on top, for another dose to remove, so a real film may be less pure, or that solid. At 450 to 650 °C in RPBE the deposit rises in step with the precursor's dose, though the precursor alone deposits almost nothing. That run has only the shared steps, and may crowd the precursor's own O, N or Si differently, so either result may be false. In the model all sites are alike, and each fragment and top has the best place that was found, so on this face every site can act as the step's edge, and the terraces have no paths of their own. As the precursor lands, a ligand already lets go of much of its hold on the metal, so its binding includes that, and its first barriers aren't those of the whole molecule. Whether a search finds such a form is partly chance, and can make similar precursors' binding differ by over 2 eV. The precursor's carbon has no sink in the model's main runs, so any that stays shuts the face, and limits the growth by assumption. A lack of deposition by the precursor alone, or a window's upper end, is therefore no sign that it's stable. In the other limit, if its carbon can also become graphite with no barrier, which may be too easy, the precursor alone first goes on depositing at 275 °C in rev-vdW-DF2. Only bare C atoms and chains become graphite, so any other fragments can jam the face, and delay that by over 100 K. Growth counts as self-limited at 175 °C in RPBE, though it's unlimited at a lower temperature. Only thresholds tell the two apart, so it may still rise in step with the dose. At 275 °C in RPBE the cycles don't settle, but swing, and their mean is given. Such swings need the model's uniform layer, and may not be real.", "rev-vdW-DF2": 648.0, "r²SCAN+rVV10": 673.0, "optB88-vdW": 623.0, "RPBE": 323.0}], "agreement": {"margin": 25.0, "all methods but RPBE": {"on_each_member's_sign": {"agree": 3, "disagree": 0}, "on_each_pair's_order": {"agree": 2, "disagree": 0, "too_close_to_tell": 1}}, "all methods": {"on_each_member's_sign": {"agree": 3, "disagree": 0}, "on_each_pair's_order": {"agree": 2, "disagree": 0, "too_close_to_tell": 1}}, "r²SCAN+rVV10 against rev-vdW-DF2": {"on_each_member's_sign": {"agree": 3, "disagree": 0}, "on_each_pair's_order": {"agree": 2, "disagree": 0, "too_close_to_tell": 1}, "mean_difference": 50.0, "mean_absolute_difference_as_percent_of_the_mean_size": 7.2, "mean_absolute_difference_in_changes_between_members_as_percent_of_their_mean_size": 50.0}, "optB88-vdW against rev-vdW-DF2": {"on_each_member's_sign": {"agree": 3, "disagree": 0}, "on_each_pair's_order": {"agree": 2, "disagree": 0, "too_close_to_tell": 1}, "mean_difference": -8.33, "mean_absolute_difference_as_percent_of_the_mean_size": 1.2, "mean_absolute_difference_in_changes_between_members_as_percent_of_their_mean_size": 25.0}}}, {"quantity": "the lowest temperature at which one dose of the precursor by itself leaves a C atom a nm² in broken ligands, in K", "methods_and_checks": ["Our own mean-field simulations of thermal ALD on one face of the film, every 25 °C from 50 to 650 °C, with rate constants from plane-wave DFT: rev-vdW-DF2's structures and vibrations, and each functional's single points. Doses are 10 Pa of the precursor for 2 s and 100 Pa of each co-reactant for 10 s. optB88-vdW is close kin to rev-vdW-DF2, and RPBE has no dispersion, which can give a molecule a false barrier to landing. The model has only the film's own surface and buries free carbon only where a quantity says so, so it can miss the decomposition that ends a real window. It assumes that by-products never return, so that an uphill cycle can run, that a dose of Si or B limits itself, and that just one layer of a compound film can react in a cycle, and mixes freely. It also assumes that H and a co-reactant's own species don't crowd the precursor's, though in DFT's layers they do. Many windows rest on that, so a note gives rev-vdW-DF2's value with shared crowding where it differs. Each cycle has its own list of steps, whose choice can change a carbon-bearing precursor's growth hundreds of times, and decide whether there is any. A full layer can jam, since a step's products need their whole size in it, which can give a false lack of growth. Growth can be very sensitive to those sizes: making one residue 7% smaller cut one cycle's a hundredfold, and giving fragments that differ only in H their own sizes, in place of one, moved some onsets by over 200 K, in several functionals alike. Growth counts as the film's where it's near its composition, the precursor doesn't go on depositing with its residues, and no one foreign solid stays favoured, with over one atom a nm² of its foreign elements on the face, through all the doses (in unlimited growth, the precursor's) of the last cycle, or of most of the last ones where they swing. One usually is after some dose, so a real film may be impure. Growth doesn't count as self-limited where a longer dose of the precursor, or of a co-reactant with Al or Zn, was found to raise the deposit steeply, to several layers. All four functionals put every checked deposition from a halide, a carbonyl or RuO4 too far uphill, by about half of its enthalpy's mean size, so a lack of growth, or etching, may be false even where they agree. This model missed our pass mark against published processes (70% of each outcome right, and temperatures within 50 K, better than guessing their median and 75% in order). So did an earlier version, whose cases guided its changes. It ran at its own doses, on flat faces, and is fitted to no case, but wasn't built blind to any. Growth counted, self-limited or not, at any temperature that the paper tried, unless one foreign solid stayed favoured. The figures are rev-vdW-DF2's. Its new cases are too few for a pass. Of 6 processes that grew the metal, it grew it in 3, but all of those are just old cases with one more dose. In 6 that grew an oxide or a nitride, it grew no metal, but nothing else either. For 7 precursors, its temperatures of decomposition were a mean 219 K from the published ones (42% of the absolute temperature; +162 K with its sign), or 120 K (23%; +40 K) if their carbon can become graphite, against 85 K for guessing their median. Many of the published ones are only upper bounds, and one is disputed. On the old cases, which are no test of the changes, it grew the metal in 19 of the 24 that did (RPBE in 4, and rev-vdW-DF2 in 2 if every adsorbate crowds every other), and wrongly in 3 of the 11 that didn't. It was off by 78 K (16%; +58 K) in 18 lowest reported temperatures of growth, against 47 K for guessing, and by 267 K (50%; +255 K) in 8 of decomposition, or 126 K (24%; +37 K) with graphite, against 86 K. Temperatures outside 50 to 650 °C count as those ends, and without graphite 9 of the 15 precursors didn't decompose below 650 °C. Most of the processes that grew the metal burn the ligands of Ru, Rh or Ir, and none confirms the model's growth from a chloride, or of a silicide or an aluminide. The model also missed our pass mark on published processes for Co, Cu, Ni, Pt, W and four nitrides, with no silicide or aluminide among them. They were listed beforehand, but the model was then changed after runs on closely related cycles, and a few weren't calculated. In rev-vdW-DF2 it grew the metal in 13 of 15 that did (7 if every adsorbate crowds every other, and 4 in RPBE), though two of those were only a Cu precursor's own decomposition. The count stayed at 13 until more of nitrogen's steps were added, which made it 14, but that came after these results had been seen, so the gain is no test. It grew the metal in just 2 of 12 more that had been set aside as poorer tests. It grew a conducting nitride in 2 of 10 that did, and only from 450 °C. Of 28 that gave an oxide, another nitride or nothing, it wrongly grew the conductor in 11 (4 with that crowding), and nothing in 14. With O₂ or O₃ as the only co-reactant, all 12 processes of Co, Cu, Ni and W really gave oxides, but it gave the metal in 7. It was off by a mean 122 K (23% of the absolute temperature; +89 K with its sign) in 11 lowest reported temperatures of growth, most of all on the nitrides, against 79 K for guessing their median. In 11 temperatures of decomposition, many only bounds and none on Cu or Ni, it was off by 264 K (51%; +264 K), or 135 K (26%; +84 K) with graphite, against 66 K. Those figures count as 650 °C the 2 that didn't grow below that, and the 7 that didn't decompose (1 with graphite)."], "members": [{"member": "Rh(100)", "note": "None up to 923 K in RPBE. Perhaps lower in rev-vdW-DF2, r²SCAN+rVV10 and optB88-vdW. The precursor's carbon has no sink in the model's main runs, so any that stays shuts the face, and limits the growth by assumption. A lack of deposition by the precursor alone, or a window's upper end, is therefore no sign that it's stable. In the other limit, if its carbon can also become graphite with no barrier, which may be too easy, the precursor alone first goes on depositing at 275 °C in rev-vdW-DF2. Only bare C atoms and chains become graphite, so any other fragments can jam the face, and delay that by over 100 K.", "rev-vdW-DF2": 323.0, "r²SCAN+rVV10": 323.0, "optB88-vdW": 323.0}, {"member": "Rh(111)", "note": "None up to 923 K in RPBE. Perhaps lower in rev-vdW-DF2, r²SCAN+rVV10 and optB88-vdW. The precursor's carbon has no sink in the model's main runs, so any that stays shuts the face, and limits the growth by assumption. A lack of deposition by the precursor alone, or a window's upper end, is therefore no sign that it's stable. In the other limit, if its carbon can also become graphite with no barrier, which may be too easy, the precursor alone first goes on depositing at 325 °C in rev-vdW-DF2. Only bare C atoms and chains become graphite, so any other fragments can jam the face, and delay that by over 100 K.", "rev-vdW-DF2": 323.0, "r²SCAN+rVV10": 323.0, "optB88-vdW": 323.0}, {"member": "Rh(211)", "note": "Perhaps lower in rev-vdW-DF2, r²SCAN+rVV10, optB88-vdW and RPBE. At 450 to 650 °C in RPBE the deposit rises in step with the precursor's dose, though the precursor alone deposits almost nothing. That run has only the shared steps, and may crowd the precursor's own O, N or Si differently, so either result may be false. In the model all sites are alike, and each fragment and top has the best place that was found, so on this face every site can act as the step's edge, and the terraces have no paths of their own. As the precursor lands, a ligand already lets go of much of its hold on the metal, so its binding includes that, and its first barriers aren't those of the whole molecule. Whether a search finds such a form is partly chance, and can make similar precursors' binding differ by over 2 eV. The precursor's carbon has no sink in the model's main runs, so any that stays shuts the face, and limits the growth by assumption. A lack of deposition by the precursor alone, or a window's upper end, is therefore no sign that it's stable. In the other limit, if its carbon can also become graphite with no barrier, which may be too easy, the precursor alone first goes on depositing at 275 °C in rev-vdW-DF2. Only bare C atoms and chains become graphite, so any other fragments can jam the face, and delay that by over 100 K.", "rev-vdW-DF2": 323.0, "r²SCAN+rVV10": 323.0, "optB88-vdW": 323.0, "RPBE": 323.0}], "agreement": {"margin": 25.0, "all methods but RPBE": {"on_each_member's_sign": {"agree": 3, "disagree": 0}, "on_each_pair's_order": {"agree": 0, "disagree": 0, "too_close_to_tell": 3}}, "all methods": {"on_each_member's_sign": {"agree": 3, "disagree": 0}, "on_each_pair's_order": {"agree": 0, "disagree": 0, "too_close_to_tell": 3}}, "r²SCAN+rVV10 against rev-vdW-DF2": {"on_each_member's_sign": {"agree": 3, "disagree": 0}, "on_each_pair's_order": {"agree": 0, "disagree": 0, "too_close_to_tell": 3}, "mean_difference": 0.0, "mean_absolute_difference_as_percent_of_the_mean_size": 0.0, "mean_absolute_difference_in_changes_between_members_as_percent_of_their_mean_size": null}, "optB88-vdW against rev-vdW-DF2": {"on_each_member's_sign": {"agree": 3, "disagree": 0}, "on_each_pair's_order": {"agree": 0, "disagree": 0, "too_close_to_tell": 3}, "mean_difference": 0.0, "mean_absolute_difference_as_percent_of_the_mean_size": 0.0, "mean_absolute_difference_in_changes_between_members_as_percent_of_their_mean_size": null}}}, {"quantity": "the lowest temperature at which the precursor by itself goes on depositing if its carbon can also become graphite with no barrier, in K", "methods_and_checks": ["Our own mean-field simulations of thermal ALD on one face of the film, every 25 °C from 50 to 650 °C, with rate constants from plane-wave DFT: rev-vdW-DF2's structures and vibrations, and each functional's single points. Doses are 10 Pa of the precursor for 2 s and 100 Pa of each co-reactant for 10 s. optB88-vdW is close kin to rev-vdW-DF2, and RPBE has no dispersion, which can give a molecule a false barrier to landing. The model has only the film's own surface and buries free carbon only where a quantity says so, so it can miss the decomposition that ends a real window. It assumes that by-products never return, so that an uphill cycle can run, that a dose of Si or B limits itself, and that just one layer of a compound film can react in a cycle, and mixes freely. It also assumes that H and a co-reactant's own species don't crowd the precursor's, though in DFT's layers they do. Many windows rest on that, so a note gives rev-vdW-DF2's value with shared crowding where it differs. Each cycle has its own list of steps, whose choice can change a carbon-bearing precursor's growth hundreds of times, and decide whether there is any. A full layer can jam, since a step's products need their whole size in it, which can give a false lack of growth. Growth can be very sensitive to those sizes: making one residue 7% smaller cut one cycle's a hundredfold, and giving fragments that differ only in H their own sizes, in place of one, moved some onsets by over 200 K, in several functionals alike. Growth counts as the film's where it's near its composition, the precursor doesn't go on depositing with its residues, and no one foreign solid stays favoured, with over one atom a nm² of its foreign elements on the face, through all the doses (in unlimited growth, the precursor's) of the last cycle, or of most of the last ones where they swing. One usually is after some dose, so a real film may be impure. Growth doesn't count as self-limited where a longer dose of the precursor, or of a co-reactant with Al or Zn, was found to raise the deposit steeply, to several layers. All four functionals put every checked deposition from a halide, a carbonyl or RuO4 too far uphill, by about half of its enthalpy's mean size, so a lack of growth, or etching, may be false even where they agree. This model missed our pass mark against published processes (70% of each outcome right, and temperatures within 50 K, better than guessing their median and 75% in order). So did an earlier version, whose cases guided its changes. It ran at its own doses, on flat faces, and is fitted to no case, but wasn't built blind to any. Growth counted, self-limited or not, at any temperature that the paper tried, unless one foreign solid stayed favoured. The figures are rev-vdW-DF2's. Its new cases are too few for a pass. Of 6 processes that grew the metal, it grew it in 3, but all of those are just old cases with one more dose. In 6 that grew an oxide or a nitride, it grew no metal, but nothing else either. For 7 precursors, its temperatures of decomposition were a mean 219 K from the published ones (42% of the absolute temperature; +162 K with its sign), or 120 K (23%; +40 K) if their carbon can become graphite, against 85 K for guessing their median. Many of the published ones are only upper bounds, and one is disputed. On the old cases, which are no test of the changes, it grew the metal in 19 of the 24 that did (RPBE in 4, and rev-vdW-DF2 in 2 if every adsorbate crowds every other), and wrongly in 3 of the 11 that didn't. It was off by 78 K (16%; +58 K) in 18 lowest reported temperatures of growth, against 47 K for guessing, and by 267 K (50%; +255 K) in 8 of decomposition, or 126 K (24%; +37 K) with graphite, against 86 K. Temperatures outside 50 to 650 °C count as those ends, and without graphite 9 of the 15 precursors didn't decompose below 650 °C. Most of the processes that grew the metal burn the ligands of Ru, Rh or Ir, and none confirms the model's growth from a chloride, or of a silicide or an aluminide. The model also missed our pass mark on published processes for Co, Cu, Ni, Pt, W and four nitrides, with no silicide or aluminide among them. They were listed beforehand, but the model was then changed after runs on closely related cycles, and a few weren't calculated. In rev-vdW-DF2 it grew the metal in 13 of 15 that did (7 if every adsorbate crowds every other, and 4 in RPBE), though two of those were only a Cu precursor's own decomposition. The count stayed at 13 until more of nitrogen's steps were added, which made it 14, but that came after these results had been seen, so the gain is no test. It grew the metal in just 2 of 12 more that had been set aside as poorer tests. It grew a conducting nitride in 2 of 10 that did, and only from 450 °C. Of 28 that gave an oxide, another nitride or nothing, it wrongly grew the conductor in 11 (4 with that crowding), and nothing in 14. With O₂ or O₃ as the only co-reactant, all 12 processes of Co, Cu, Ni and W really gave oxides, but it gave the metal in 7. It was off by a mean 122 K (23% of the absolute temperature; +89 K with its sign) in 11 lowest reported temperatures of growth, most of all on the nitrides, against 79 K for guessing their median. In 11 temperatures of decomposition, many only bounds and none on Cu or Ni, it was off by 264 K (51%; +264 K), or 135 K (26%; +84 K) with graphite, against 66 K. Those figures count as 650 °C the 2 that didn't grow below that, and the 7 that didn't decompose (1 with graphite)."], "members": [{"member": "Rh(100)", "note": "No temperature can be given in RPBE. With shared crowding, 573 K. The precursor's carbon has no sink in the model's main runs, so any that stays shuts the face, and limits the growth by assumption. A lack of deposition by the precursor alone, or a window's upper end, is therefore no sign that it's stable. In the other limit, if its carbon can also become graphite with no barrier, which may be too easy, the precursor alone first goes on depositing at 275 °C in rev-vdW-DF2. Only bare C atoms and chains become graphite, so any other fragments can jam the face, and delay that by over 100 K.", "rev-vdW-DF2": 548.0, "r²SCAN+rVV10": 598.0, "optB88-vdW": 548.0}, {"member": "Rh(111)", "note": "No temperature can be given in RPBE. The precursor's carbon has no sink in the model's main runs, so any that stays shuts the face, and limits the growth by assumption. A lack of deposition by the precursor alone, or a window's upper end, is therefore no sign that it's stable. In the other limit, if its carbon can also become graphite with no barrier, which may be too easy, the precursor alone first goes on depositing at 325 °C in rev-vdW-DF2. Only bare C atoms and chains become graphite, so any other fragments can jam the face, and delay that by over 100 K.", "rev-vdW-DF2": 598.0, "r²SCAN+rVV10": 623.0, "optB88-vdW": 598.0}, {"member": "Rh(211)", "note": "Perhaps lower in RPBE. At 450 to 650 °C in RPBE the deposit rises in step with the precursor's dose, though the precursor alone deposits almost nothing. That run has only the shared steps, and may crowd the precursor's own O, N or Si differently, so either result may be false. In the model all sites are alike, and each fragment and top has the best place that was found, so on this face every site can act as the step's edge, and the terraces have no paths of their own. As the precursor lands, a ligand already lets go of much of its hold on the metal, so its binding includes that, and its first barriers aren't those of the whole molecule. Whether a search finds such a form is partly chance, and can make similar precursors' binding differ by over 2 eV. The precursor's carbon has no sink in the model's main runs, so any that stays shuts the face, and limits the growth by assumption. A lack of deposition by the precursor alone, or a window's upper end, is therefore no sign that it's stable. In the other limit, if its carbon can also become graphite with no barrier, which may be too easy, the precursor alone first goes on depositing at 275 °C in rev-vdW-DF2. Only bare C atoms and chains become graphite, so any other fragments can jam the face, and delay that by over 100 K.", "rev-vdW-DF2": 548.0, "r²SCAN+rVV10": 573.0, "optB88-vdW": 548.0, "RPBE": 323.0}], "agreement": {"margin": 25.0, "all methods but RPBE": {"on_each_member's_sign": {"agree": 3, "disagree": 0}, "on_each_pair's_order": {"agree": 1, "disagree": 0, "too_close_to_tell": 2}}, "all methods": {"on_each_member's_sign": {"agree": 3, "disagree": 0}, "on_each_pair's_order": {"agree": 1, "disagree": 0, "too_close_to_tell": 2}}, "r²SCAN+rVV10 against rev-vdW-DF2": {"on_each_member's_sign": {"agree": 3, "disagree": 0}, "on_each_pair's_order": {"agree": 1, "disagree": 0, "too_close_to_tell": 2}, "mean_difference": 33.3, "mean_absolute_difference_as_percent_of_the_mean_size": 5.9, "mean_absolute_difference_in_changes_between_members_as_percent_of_their_mean_size": 50.0}, "optB88-vdW against rev-vdW-DF2": {"on_each_member's_sign": {"agree": 3, "disagree": 0}, "on_each_pair's_order": {"agree": 2, "disagree": 0, "too_close_to_tell": 1}, "mean_difference": 0.0, "mean_absolute_difference_as_percent_of_the_mean_size": 0.0, "mean_absolute_difference_in_changes_between_members_as_percent_of_their_mean_size": 0.0}}}, {"quantity": "the width of the film's window of self-limited growth up to 400 °C, in K (25 for each temperature in it)", "methods_and_checks": ["Our own mean-field simulations of thermal ALD on one face of the film, every 25 °C from 50 to 650 °C, with rate constants from plane-wave DFT: rev-vdW-DF2's structures and vibrations, and each functional's single points. Doses are 10 Pa of the precursor for 2 s and 100 Pa of each co-reactant for 10 s. optB88-vdW is close kin to rev-vdW-DF2, and RPBE has no dispersion, which can give a molecule a false barrier to landing. The model has only the film's own surface and buries free carbon only where a quantity says so, so it can miss the decomposition that ends a real window. It assumes that by-products never return, so that an uphill cycle can run, that a dose of Si or B limits itself, and that just one layer of a compound film can react in a cycle, and mixes freely. It also assumes that H and a co-reactant's own species don't crowd the precursor's, though in DFT's layers they do. Many windows rest on that, so a note gives rev-vdW-DF2's value with shared crowding where it differs. Each cycle has its own list of steps, whose choice can change a carbon-bearing precursor's growth hundreds of times, and decide whether there is any. A full layer can jam, since a step's products need their whole size in it, which can give a false lack of growth. Growth can be very sensitive to those sizes: making one residue 7% smaller cut one cycle's a hundredfold, and giving fragments that differ only in H their own sizes, in place of one, moved some onsets by over 200 K, in several functionals alike. Growth counts as the film's where it's near its composition, the precursor doesn't go on depositing with its residues, and no one foreign solid stays favoured, with over one atom a nm² of its foreign elements on the face, through all the doses (in unlimited growth, the precursor's) of the last cycle, or of most of the last ones where they swing. One usually is after some dose, so a real film may be impure. Growth doesn't count as self-limited where a longer dose of the precursor, or of a co-reactant with Al or Zn, was found to raise the deposit steeply, to several layers. All four functionals put every checked deposition from a halide, a carbonyl or RuO4 too far uphill, by about half of its enthalpy's mean size, so a lack of growth, or etching, may be false even where they agree. This model missed our pass mark against published processes (70% of each outcome right, and temperatures within 50 K, better than guessing their median and 75% in order). So did an earlier version, whose cases guided its changes. It ran at its own doses, on flat faces, and is fitted to no case, but wasn't built blind to any. Growth counted, self-limited or not, at any temperature that the paper tried, unless one foreign solid stayed favoured. The figures are rev-vdW-DF2's. Its new cases are too few for a pass. Of 6 processes that grew the metal, it grew it in 3, but all of those are just old cases with one more dose. In 6 that grew an oxide or a nitride, it grew no metal, but nothing else either. For 7 precursors, its temperatures of decomposition were a mean 219 K from the published ones (42% of the absolute temperature; +162 K with its sign), or 120 K (23%; +40 K) if their carbon can become graphite, against 85 K for guessing their median. Many of the published ones are only upper bounds, and one is disputed. On the old cases, which are no test of the changes, it grew the metal in 19 of the 24 that did (RPBE in 4, and rev-vdW-DF2 in 2 if every adsorbate crowds every other), and wrongly in 3 of the 11 that didn't. It was off by 78 K (16%; +58 K) in 18 lowest reported temperatures of growth, against 47 K for guessing, and by 267 K (50%; +255 K) in 8 of decomposition, or 126 K (24%; +37 K) with graphite, against 86 K. Temperatures outside 50 to 650 °C count as those ends, and without graphite 9 of the 15 precursors didn't decompose below 650 °C. Most of the processes that grew the metal burn the ligands of Ru, Rh or Ir, and none confirms the model's growth from a chloride, or of a silicide or an aluminide. The model also missed our pass mark on published processes for Co, Cu, Ni, Pt, W and four nitrides, with no silicide or aluminide among them. They were listed beforehand, but the model was then changed after runs on closely related cycles, and a few weren't calculated. In rev-vdW-DF2 it grew the metal in 13 of 15 that did (7 if every adsorbate crowds every other, and 4 in RPBE), though two of those were only a Cu precursor's own decomposition. The count stayed at 13 until more of nitrogen's steps were added, which made it 14, but that came after these results had been seen, so the gain is no test. It grew the metal in just 2 of 12 more that had been set aside as poorer tests. It grew a conducting nitride in 2 of 10 that did, and only from 450 °C. Of 28 that gave an oxide, another nitride or nothing, it wrongly grew the conductor in 11 (4 with that crowding), and nothing in 14. With O₂ or O₃ as the only co-reactant, all 12 processes of Co, Cu, Ni and W really gave oxides, but it gave the metal in 7. It was off by a mean 122 K (23% of the absolute temperature; +89 K with its sign) in 11 lowest reported temperatures of growth, most of all on the nitrides, against 79 K for guessing their median. In 11 temperatures of decomposition, many only bounds and none on Cu or Ni, it was off by 264 K (51%; +264 K), or 135 K (26%; +84 K) with graphite, against 66 K. Those figures count as 650 °C the 2 that didn't grow below that, and the 7 that didn't decompose (1 with graphite)."], "members": [{"member": "Rh(100)", "note": "With shared crowding, 0 K. The precursor's own deposition leaves 0 K of rev-vdW-DF2's window if its carbon can also become graphite with no barrier. At 400 °C rev-vdW-DF2 favours solid C after Rh(EtCp)(chd), by 0.68 eV an atom. The model keeps such atoms on top, for another dose to remove, so a real film may be less pure, or that solid. The precursor's carbon has no sink in the model's main runs, so any that stays shuts the face, and limits the growth by assumption. A lack of deposition by the precursor alone, or a window's upper end, is therefore no sign that it's stable. In the other limit, if its carbon can also become graphite with no barrier, which may be too easy, the precursor alone first goes on depositing at 275 °C in rev-vdW-DF2. Only bare C atoms and chains become graphite, so any other fragments can jam the face, and delay that by over 100 K. At 350 to 375 °C in optB88-vdW the cycles don't settle, but swing, and their mean is given. Such swings need the model's uniform layer, and may not be real.", "rev-vdW-DF2": 25.0, "r²SCAN+rVV10": 0.0, "optB88-vdW": 25.0, "RPBE": 0.0}, {"member": "Rh(111)", "note": "The precursor's carbon has no sink in the model's main runs, so any that stays shuts the face, and limits the growth by assumption. A lack of deposition by the precursor alone, or a window's upper end, is therefore no sign that it's stable. In the other limit, if its carbon can also become graphite with no barrier, which may be too easy, the precursor alone first goes on depositing at 325 °C in rev-vdW-DF2. Only bare C atoms and chains become graphite, so any other fragments can jam the face, and delay that by over 100 K.", "rev-vdW-DF2": 0.0, "r²SCAN+rVV10": 0.0, "optB88-vdW": 0.0, "RPBE": 0.0}, {"member": "Rh(211)", "note": "With shared crowding, 100 K. The precursor's own deposition leaves 0 K of rev-vdW-DF2's window if its carbon can also become graphite with no barrier. At 400 °C rev-vdW-DF2 favours solid C after Rh(EtCp)(chd), by 0.69 eV an atom. The model keeps such atoms on top, for another dose to remove, so a real film may be less pure, or that solid. At 450 to 650 °C in RPBE the deposit rises in step with the precursor's dose, though the precursor alone deposits almost nothing. That run has only the shared steps, and may crowd the precursor's own O, N or Si differently, so either result may be false. In the model all sites are alike, and each fragment and top has the best place that was found, so on this face every site can act as the step's edge, and the terraces have no paths of their own. As the precursor lands, a ligand already lets go of much of its hold on the metal, so its binding includes that, and its first barriers aren't those of the whole molecule. Whether a search finds such a form is partly chance, and can make similar precursors' binding differ by over 2 eV. The precursor's carbon has no sink in the model's main runs, so any that stays shuts the face, and limits the growth by assumption. A lack of deposition by the precursor alone, or a window's upper end, is therefore no sign that it's stable. In the other limit, if its carbon can also become graphite with no barrier, which may be too easy, the precursor alone first goes on depositing at 275 °C in rev-vdW-DF2. Only bare C atoms and chains become graphite, so any other fragments can jam the face, and delay that by over 100 K. Growth counts as self-limited at 175 °C in RPBE, though it's unlimited at a lower temperature. Only thresholds tell the two apart, so it may still rise in step with the dose. At 275 °C in RPBE the cycles don't settle, but swing, and their mean is given. Such swings need the model's uniform layer, and may not be real.", "rev-vdW-DF2": 50.0, "r²SCAN+rVV10": 25.0, "optB88-vdW": 75.0, "RPBE": 0.0}], "agreement": {"margin": 25.0, "all methods but RPBE": {"on_each_member's_sign": {"agree": 0, "disagree": 0, "too_close_to_tell": 3}, "on_each_pair's_order": {"agree": 0, "disagree": 0, "too_close_to_tell": 3}}, "all methods": {"on_each_member's_sign": {"agree": 0, "disagree": 0, "too_close_to_tell": 3}, "on_each_pair's_order": {"agree": 0, "disagree": 0, "too_close_to_tell": 3}}, "r²SCAN+rVV10 against rev-vdW-DF2": {"on_each_member's_sign": {"agree": 0, "disagree": 0, "too_close_to_tell": 3}, "on_each_pair's_order": {"agree": 0, "disagree": 0, "too_close_to_tell": 3}, "mean_difference": -16.7, "mean_absolute_difference_as_percent_of_the_mean_size": null, "mean_absolute_difference_in_changes_between_members_as_percent_of_their_mean_size": 50.0}, "optB88-vdW against rev-vdW-DF2": {"on_each_member's_sign": {"agree": 1, "disagree": 0, "too_close_to_tell": 2}, "on_each_pair's_order": {"agree": 1, "disagree": 0, "too_close_to_tell": 2}, "mean_difference": 8.33, "mean_absolute_difference_as_percent_of_the_mean_size": null, "mean_absolute_difference_in_changes_between_members_as_percent_of_their_mean_size": 50.0}, "RPBE against rev-vdW-DF2": {"on_each_member's_sign": {"agree": 0, "disagree": 0, "too_close_to_tell": 3}, "on_each_pair's_order": {"agree": 0, "disagree": 0, "too_close_to_tell": 3}, "mean_difference": -25.0, "mean_absolute_difference_as_percent_of_the_mean_size": null, "mean_absolute_difference_in_changes_between_members_as_percent_of_their_mean_size": 100.0}}}]}